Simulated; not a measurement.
{"property": "local vibrational modes of a defect", "host": "4H-SiC", "formula": "SiC", "defect": "Ti on a site of Si paired with an interstitial N", "symbol": "Ti_Si–N_i", "charge": "0", "space_group_of_the_host": "P6_3mc", "series": ["Local modes of an interstitial N paired with another defect, in 4H-SiC", "Local modes of Ti_Si–N_i in 4H-SiC, by charge", "Local modes of Ti_Si–N_i(0) across hosts"], "method": "Every value is calculated by DFT, and not measured, in the plane-wave PAW program VASP 6.6.1, and is in the meta-GGA r²SCAN unless it's under another method's name. The cell has 96 sites, on the lattice of r²SCAN in our DFT code, with one mean-value k-point, a cutoff of 500 eV and the PAW files C_GW_new, N_GW_new, Si and Ti_sv_GW. Each run began with a rough one in PBEsol. The form and spin that it starts from were the lowest at this charge in HSE06, in a search of many sites, shapes and spins in our DFT code, on an earlier build, in which this charge is stable for some Fermi levels. That leaves out states whose carrier spreads into the host's bands. Such a search misses a lower form in about 4% of cases. r²SCAN relaxed that start, and moved the light atom (N#1) by ±0.02 Å along three axes. The other force constants began as the perfect supercell's in r²SCAN, with guessed springs for new bonds. Those that a local mode needs were then calculated, by further moves along it, until at least 95% of it lay along calculated moves. That analysis is by our own code. To compare methods, the screened hybrid HSE06 and the GGAs PBEsol and RPBE were each set to relax the defect in that cell, and to move it there along the highest of those modes, up to three (only the highest of a degenerate set), allowing for a small change in their shape. All keep that one lattice. Each method's own would change its values. There is no dispersion term, spin–orbit coupling, temperature or zero-point expansion of the lattice.", "lab_check": "For modes of heavier atoms, r²SCAN passed a check against 45 measured lines in semiconductors, with none in an oxide. It found no mode for one. Its harmonic values of the rest were 2.0% off on average and 9% at worst, and its changes between defects in one host were 8% off, with the right sign in 269 of the 270 that were over 3%. HSE06 was about 2% off, and PBEsol and RPBE 3 to 4% too low. Over both H and heavier atoms, 45 isotope shifts were 4.6% off. Most of the measured lines were read in abstracts, reviews and tables, and no mode in a gap of the host's bands was among them.", "known_error": "In 95 defects in oxides, nitrides and other crystals with wide gaps, a cell of about twice this size changed local modes by 0.5% on average and 2.6% at most, but for one that relaxed otherwise. A 2×2×2 k-mesh changed those of about 120 defects by 0.2% on average and 3% at most. Harder PAW files at 950 eV changed 115 defects' modes by 0.5% on average and 7% at most. Moving every atom changed three defects' by at most 0.2%. A mode near a band's edge can count as local in one cell and not in another, and one can be missed if it's weakly localised, above all in a gap, or if it lies mostly on a displaced neighbour. Under 1,000 cm⁻¹ HSE06's values, which come from its forces, are now and then rough. ", "definitions": "A local mode here lies outside the perfect crystal's phonon bands (over 1% above their top, or in a gap and 2.5% clear of them), and has at least 30% of its kinetic energy on the light atoms and their neighbours. The defect's other atoms may have modes of their own, which are given apart, and only where they were calculated and lie over 2% above the bands. The point group is that of the atoms within about 3 Å of the defect, to 0.05 Å. Modes that it makes degenerate are given as one, at their mean, since the cell's shape and its k-points can split them, and can lower the point group too. Wavenumbers are harmonic unless they're called anharmonic, and are for each element's commonest isotope. Whether a mode shows in infrared absorption or Raman scattering isn't calculated. A light atom's force constants and own wavenumbers are with every other atom held, along its three principal axes, and aren't lines of a spectrum. Its quartiles are those of the wavenumbers among which its kinetic energy along that axis is shared once all atoms move. Inside the host's bands these are rough, since they rest mostly on the perfect crystal's force constants, and are no sharp lines. A small v is a vacancy.", "structure_in_r²SCAN": {"shape": "One N lies 0.88 Å from a 4-fold site of C, with 1 C at 1.34 Å, 1 Si at 1.66 Å and 1 Ti at 1.93 Å. One Ti lies on a 4-fold site of Si, with 1 N at 1.93 Å and 4 C at 2.01 to 2.06 Å. Those two atoms are 1.93 Å apart. Of the host's other atoms, these have drawn apart: Si–C from 1.89 to 2.75 Å.", "point_group": "Cs", "atoms_Å": {"N#1": "0.000 0.000 0.000", "C#2": "0.014 1.321 0.244", "Si#3": "0.007 -1.323 1.010", "Ti#4": "0.008 0.811 -1.747", "Si#5": "-1.600 1.854 0.969", "Si#6": "1.623 1.854 0.970"}, "largest_force_left_eV/Å": 0.007}, "electrons_in_r²SCAN": {"net_spin_μB": 1, "moments_in_the_atoms'_spheres_μB": {"N#1": 0.39, "C#2": 0.09, "Si#5": 0.05, "Si#6": 0.05}, "least_gap_within_one_spin_at_the_k_point_eV": 1.15, "energies_of_other_net_spins_above_it_unrelaxed_eV": {"3 μB": 2.49}}, "top_of_the_host's_phonon_bands_in_r²SCAN": "956 cm⁻¹, from the force constants of a perfect cell of 160 sites. Those lack the long-range field of the longest longitudinal optical waves, which may lie higher, or in a gap. Without that field a gap among the optical bands can also close, and a mode in it then isn't listed.", "local_modes": [{"r²SCAN_wavenumber_cm⁻¹": 1417, "degeneracy": 1, "lies": "48% above the host's phonon bands", "motion": "It mainly stretches C#2–N#1.", "shares_of_its_kinetic_energy": {"N#1": 0.55, "C#2": 0.42}, "moves_for_a_longest_of_1": {"N#1": "-0.01 -0.99 0.11", "C#2": "0.01 0.91 0.24", "Si#3": "0.00 0.09 -0.10"}, "changes_of_bonds_with_those_moves": {"N#1–C#2": 1.89, "N#1–Si#3": -0.99, "N#1–Ti#4": 0.55}, "direction_of_N#1's_move": "83° from the c axis", "isotopes_in_r²SCAN": [{"change": "¹⁵N in place of ¹⁴N at N#1", "wavenumber_cm⁻¹": 1391, "shift_cm⁻¹": -26.1}, {"change": "¹³C in place of ¹²C at C#2", "wavenumber_cm⁻¹": 1394, "shift_cm⁻¹": -22.6}], "by_method_cm⁻¹": {"r²SCAN": 1417, "HSE06": 1453, "PBEsol": 1394, "RPBE": 1385}, "methods'_range_as_%_of_their_mean": 4.8}, {"r²SCAN_wavenumber_cm⁻¹": 676, "degeneracy": 1, "lies": "in the gap between the host's phonon bands, from 627 to 740 cm⁻¹", "motion": "It's mostly a motion of other atoms, with under a tenth of its kinetic energy on N#1.", "shares_of_its_kinetic_energy": {"C#2": 0.54, "Ti#4": 0.08, "Si#5": 0.07, "N#1": 0.07, "Si#6": 0.07}, "moves_for_a_longest_of_1": {"N#1": "0.00 0.22 0.26", "C#2": "-0.02 -0.08 1.00", "Si#3": "0.00 0.11 -0.05", "Ti#4": "0.00 0.00 -0.19", "Si#5": "0.17 -0.08 -0.15", "Si#6": "-0.16 -0.08 -0.15"}, "changes_of_bonds_with_those_moves": {"N#1–C#2": -0.16, "N#1–Ti#4": 0.31}, "isotopes_in_r²SCAN": [{"change": "¹⁵N in place of ¹⁴N at N#1", "wavenumber_cm⁻¹": 674, "shift_cm⁻¹": -1.7}, {"change": "¹³C in place of ¹²C at C#2", "wavenumber_cm⁻¹": 662, "shift_cm⁻¹": -14.2}], "by_method_cm⁻¹": {"r²SCAN": 676, "HSE06": 686, "PBEsol": 660, "RPBE": 661}, "methods'_range_as_%_of_their_mean": 3.9}], "light_atoms_in_r²SCAN": [{"atom": "N#1", "neighbours_Å": {"C#2": 1.343, "Si#3": 1.665, "Ti#4": 1.926}, "principal_axes": [{"axis": "-0.01 -0.96 0.28", "force_constant_eV/Å²": 67.4, "own_wavenumber_cm⁻¹": 1144, "quartiles_cm⁻¹": [820, 1420, 1420]}, {"axis": "0.02 0.28 0.96", "force_constant_eV/Å²": 22.1, "own_wavenumber_cm⁻¹": 655, "quartiles_cm⁻¹": [340, 550, 900]}, {"axis": "1.00 -0.01 -0.01", "force_constant_eV/Å²": 5.94, "own_wavenumber_cm⁻¹": 340, "quartiles_cm⁻¹": [270, 320, 360]}]}], "bonds_by_method_Å": {"N#1–C#2": {"r²SCAN": 1.343, "HSE06": 1.337, "PBEsol": 1.347, "RPBE": 1.352}}, "host_crystal": {"primitive_cell_Å": ["3.0779 0.0000 0.0000", "-1.5390 2.6655 0.0000", "0.0000 0.0000 10.0772"], "supercell_matrices": {"96 sites": [[4, 2, 0], [-2, 2, 0], [1, 2, 1]]}}, "run_times": ["r²SCAN relaxation, force constants and local modes, in VASP, in the small cell (97 atoms): 2,075 s on 16 vCPUs (AMD EPYC).", "HSE06 relaxation and displacements, in VASP, in the small cell (97 atoms): 2,535 s on 32 vCPUs (Intel Xeon).", "PBEsol relaxation and displacements, in VASP, in the small cell (97 atoms): 750 s on 16 vCPUs (AMD EPYC).", "RPBE relaxation and displacements, in VASP, in the small cell (97 atoms): 623 s on 16 vCPUs (Intel Xeon).", "r²SCAN single point at another spin, in VASP, in the small cell (97 atoms): 171 s on 16 vCPUs (Intel Xeon)."]}